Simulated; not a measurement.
{"film": "amorphous In–Sc oxide (In:Sc = 5:1)", "defect": "an oxygen vacancy", "series": "Oxygen vacancies in amorphous In–Sc oxide (In:Sc = 5:1), from site to site", "method": "Plane-wave PAW DFT in our DFT code, at the one k-point (¼, ¼, ¼) and at the film's own fixed lattice. r²SCAN found the structures, with the middle of a smooth cutoff at 330 eV in the searches and then at 540 eV. HSE06, DD-PBE0 and HISS are single points at those structures, at 510 eV. DD-PBE0 has 1/ε∞ = 0.246 of exact exchange, by the film's calculated ε∞, and HISS is a double range-separated hybrid. An even number of electrons was relaxed without spin, and then tested for a lower magnetic state in r²SCAN, but in the hybrids only at saddles with a narrow gap. \"HSE06, relaxed\" is no single point, but has each structure converged again in HSE06. At each charge DFT relaxed starting structures about the site, and for a full shell that stayed there a learned potential proposed more. The lowest form at the site was taken, which needn't be the lowest in the cell. Where hops were searched, it then settled, step by step, into any lower minimum that it reaches with its electrons kept, either over less than 0.2 eV or, if that minimum is no hop away, by a way no higher than its lowest hop. Values are for the settled form unless they say otherwise. A vacancy lies at that O site of the perfect film which is left over when all O are matched to those by the least movement, so it can move while trapped electrons stay on some of the same metals. An ionised one often settles at another site, and its main level then includes that move. Annealing, which wasn't done, would let an ionised one find lower sites and the glass close up further about it, and so raise its levels. Where no other start held two electrons, some moved metals or an O by 1 to 3 Å to make room for them, and how fast such a form arises is unknown. A hop moves an O or H by over 1.5 Å to another site, or changes what an H is bonded to. It keeps any trapped electrons at every minimum and saddle on its way, and in r²SCAN has a barrier back of at least 0.15 eV. Its barrier is r²SCAN's highest saddle over the start, with no zero-point energy or correction for images. Where it has several, those within 0.1 eV of that one were tested too, and some lower ones, as where its prefactor is large. Its rate adds the waiting time over any of them that lengthens the wait by a quarter or more in some method. An untested one may still be the slowest. A rate is along that one way, and counts no time in any minimum but the start. A hop's end may fall further. A single hop may be undone, so these aren't the activation energies of diffusion. Climbing-image nudged elastic bands (NEBs) ran towards the likeliest neighbouring minima. A saddle was sought at each hump, and any that converged was relaxed down both sides, until saddles, or NEBs with no hump, joined the two ends, or a few rounds had run. The lowest hops found are given, with each sort of end in turn. Rates are from harmonic transition-state theory with quantum modes and no thermal expansion, times Skodje and Truhlar's tunnelling factor for a parabolic barrier. A prefactor is one saddle's rate divided by exp(−barrier/kT), so it includes the zero-point energy, which the barrier leaves out. Every method's rate has r²SCAN's prefactor, in which any other mode within 15 cm⁻¹ of zero counts as 15. The modes are the whole cell's, at the lower cutoff. Structures and charges are r²SCAN's. A metal counts as bonded to O and to H within 2.65 and 2.45 Å for In and 2.7 and 2.5 Å for Sc. A bond to O is broken or made if it passes that by 0.15 Å on both sides. Coordinates are in Å from the O, the vacant site, the H or the middle of two H.", "film's_making": "The film is modelled by 6 cubic and periodic cells of 150 atoms, with no surface and no hydrogen of their own. They're fully oxidised (In at +3, Sc at +3), so no cation dopes them, and they have no carriers. A learned potential cooled each from a melt, at 30 K/ps from 1,900 to 700 K, at no pressure. Its cations began mixed at random, and cells so small can't show whether they would separate. 2 more of this film's cells were dropped for beginning to crystallise. r²SCAN relaxed the cells to zero pressure, though a cube keeps a shear stress, mostly of 1 to 2 GPa, and aged them: it put a vacancy (neutral, and +2) or a proton at each O, or a hydride beside each metal atom, relaxed, undid that and relaxed again, and kept forms that were over 0.04 eV lower with no O–O or metal–metal bond. A wider search can still find lower ones. A sputtered or ALD film isn't made so, and its structure may differ.", "known_errors": "A random sample of defects was repeated, across some tens of amorphous oxides of In or Sn with various other cations. At the same structures, 55 r²SCAN barriers differed in VASP by 0.04 eV (root mean square; 5% of their mean). Against the RPA at the same structures, 227 barriers differed by 14% of their mean in r²SCAN, 8% in HSE06, 7% in DD-PBE0 and 18% in HISS (root mean squares). On average r²SCAN's were 7% lower, and HISS's 7% higher. The following tests are of the same methods in amorphous In–Ga–Zn oxides, and not in this film. At 34 sites r²SCAN's search was repeated with twice the effort and another seed. Of their 50 lowest barriers, 37 stayed within 0.05 eV. The rest moved by a median of 24%, and three several-fold, mostly as the defect began in another form. At the full cutoff and with opposite finite differences, 12 hops' r²SCAN prefactors moved by 0.08 of a decade (root mean square; 20%), but the harmonic approximation itself wasn't tested. Converged again in cells eight times as large, in r²SCAN at the lower cutoff, 61 barriers moved by 0.10 eV (root mean square; 12% of their mean), and most where the defect rearranges the film widely. Nine more had saddles whose filled level lay over r²SCAN's conduction edge or within 0.3 eV of it, and at least four of those ionised. Even with their electrons kept at the defect, the nine fell by 25% on average (17% in HSE06 at those structures), and two by over 75%. ", "lab_check": "Nothing that this method gives for defects in this film has been checked against measurements. Against six measured amorphous oxides with Sn or Mg, HSE06's gaps were on average 31% too narrow, and HISS's and DD-PBE0's 12 and 15% off (root mean squares). What follows is of the same method in oxides of In, Ga and Zn alone. We found no measured barrier or rate that is known to be this defect's, so these values are unchecked. Models of films' anneals and transistors' drift that were built on like calculations have missed their tests against measurements.", "cell": {"atoms": "In50 Sc10 O90", "side_Å": 12.53, "film's_density_g/cm³": 6.45}, "site": "cell 6, site 109 (In3Sc), an O that was chosen at random, apart from its cell's others", "charges": [{"charge": "+2", "start": {"vacant_O_site_in_the_perfect_film,_which_isn't_the_chosen_one": {"its_metals_(and_how_many_O_each_has)": "Sc at 2.03 Å (6 O), In at 2.14 Å (6 O), In at 2.20 Å (6 O)", "Bader_charge_e": -1.31, "electron's_potential_energy_over_the_mean_at_O_eV": 0.74}}, "search": "20 relaxations at neighbouring places, 36 NEBs and 44 saddles", "hops": [{"hop": "the vacancy moves", "saddles_on_the_way": 1, "film's_change": {"furthest_move": "O by 2.20 Å", "move_over_0.5_Å": "5 O", "bonds_broken": "2 In–O", "bonds_made": "4 In–O"}, "saddle": {"its_unstable_mode_moves_most": "O", "moving_O's_metals": "In at 2.04 Å (5 O), In at 2.04 Å (5 O)", "atoms_within_3.5_Å_of_the_moving_O_xyz": "O 0.00 0.00 0.00; In 1.51 -1.34 -0.26; In -1.23 0.68 -1.48; O 0.26 -2.77 0.83; O 0.96 2.43 1.60; O -0.45 2.72 -1.55; O 3.08 0.20 0.77; O 1.32 -2.10 -2.23; O -0.15 0.51 -3.31; In -1.79 -2.81 0.31; In 2.56 2.17 0.31; O -2.78 -0.86 -1.84; Sc 0.50 1.26 3.19", "imaginary_wavenumber_cm⁻¹": 90}, "end": {"metals_about_the_emptied_site": "In3"}, "end_over_the_start_eV": {"r²SCAN": -0.23, "HSE06": -0.21, "DD-PBE0": -0.22, "HISS": -0.23, "HSE06, relaxed": -0.22}, "barrier_eV": {"r²SCAN": 0.51, "HSE06": 0.46, "DD-PBE0": 0.47, "HISS": 0.42, "HSE06, relaxed": 0.46}, "barrier's_range_across_methods": {"eV": 0.08, "percent_of_their_mean": 18}, "zero-point_change_eV": 0.0, "rates": {"100 °C": {"prefactor_THz": 4.8, "log10_of_the_rate_per_second": {"r²SCAN": 5.8, "HSE06": 6.4, "DD-PBE0": 6.4, "HISS": 6.9, "HSE06, relaxed": 6.4}, "range_in_decades": 1.1}, "250 °C": {"prefactor_THz": 5.1, "log10_of_the_rate_per_second": {"r²SCAN": 7.8, "HSE06": 8.2, "DD-PBE0": 8.2, "HISS": 8.6, "HSE06, relaxed": 8.2}, "range_in_decades": 0.8}, "400 °C": {"prefactor_THz": 5.2, "log10_of_the_rate_per_second": {"r²SCAN": 8.9, "HSE06": 9.2, "DD-PBE0": 9.2, "HISS": 9.5, "HSE06, relaxed": 9.2}, "range_in_decades": 0.6}}}, {"hop": "the vacancy moves", "saddles_on_the_way": 5, "film's_change": {"furthest_move": "O by 2.26 Å", "move_over_0.5_Å": "17 O, 5 In and 1 Sc", "bonds_broken": "16 In–O and 1 Sc–O", "bonds_made": "14 In–O and 3 Sc–O"}, "saddle": {"its_unstable_mode_moves_most": "O", "moving_O's_metals": "In at 2.04 Å (6 O), In at 2.12 Å (6 O), In at 2.30 Å (6 O), In at 2.57 Å (6 O)", "atoms_within_3.5_Å_of_the_moving_O_xyz": "O 0.00 0.00 0.00; In 0.51 -1.82 0.78; In 0.13 1.46 -1.53; In -2.10 -0.01 0.93; O -2.13 1.03 -0.85; In 1.05 1.47 1.83; O 1.76 -1.58 -1.10; O -0.95 0.98 2.35; In -0.59 -1.66 -2.21; O 1.32 -0.64 2.43; O 0.87 2.73 0.11; O -1.42 -1.89 1.94; O -0.28 0.18 -3.15; O -0.78 -3.11 -0.69", "imaginary_wavenumber_cm⁻¹": 126}, "end": {"metals_about_the_emptied_site": "In4"}, "end_over_the_start_eV": {"r²SCAN": 0.3, "HSE06": 0.21, "DD-PBE0": 0.21, "HISS": 0.11, "HSE06, relaxed": 0.21}, "barrier_eV": {"r²SCAN": 0.71, "HSE06": 0.71, "DD-PBE0": 0.71, "HISS": 0.69, "HSE06, relaxed": 0.71}, "barrier's_range_across_methods": {"eV": 0.02, "percent_of_their_mean": 3}, "zero-point_change_eV": -0.01, "rates": {"100 °C": {"prefactor_THz": 3.1, "log10_of_the_rate_per_second": {"r²SCAN": 2.9, "HSE06": 2.9, "DD-PBE0": 2.9, "HISS": 3.2, "HSE06, relaxed": 2.8}, "range_in_decades": 0.3}, "250 °C": {"prefactor_THz": 3.0, "log10_of_the_rate_per_second": {"r²SCAN": 5.6, "HSE06": 5.6, "DD-PBE0": 5.7, "HISS": 5.8, "HSE06, relaxed": 5.6}, "range_in_decades": 0.2}, "400 °C": {"prefactor_THz": 3.0, "log10_of_the_rate_per_second": {"r²SCAN": 7.1, "HSE06": 7.1, "DD-PBE0": 7.2, "HISS": 7.3, "HSE06, relaxed": 7.1}, "range_in_decades": 0.2}}}, {"hop": "the vacancy moves", "saddles_on_the_way": 4, "at_the_highest": "a rearrangement on the way", "film's_change": {"furthest_move": "O by 1.98 Å", "move_over_0.5_Å": "10 O and 2 In", "bonds_broken": "7 In–O and 1 Sc–O", "bonds_made": "9 In–O and 1 Sc–O"}, "saddle": {"its_unstable_mode_moves_most": "O", "moving_O's_metals": "In at 2.07 Å (5 O), In at 2.15 Å (5 O), In at 2.32 Å (6 O)", "atoms_within_3.5_Å_of_the_moving_O_xyz": "O 0.00 0.00 0.00; In -1.03 -0.17 1.79; In 1.59 1.24 -0.72; In 0.63 -1.78 -1.35; O 1.20 -0.02 -2.43; Sc -2.59 -0.35 -0.95; O 2.62 0.43 0.99; O -2.40 -1.33 0.77; In 1.72 -1.64 1.58; O -1.32 -1.55 -2.15; O -1.82 1.43 -1.86; In -1.60 2.59 -0.07; O 0.34 -3.12 0.26; O 0.30 0.96 2.99; O 0.42 3.04 -1.02; O 2.76 -1.68 -0.33; O -2.06 1.64 2.05; O -0.19 -1.85 2.78; In -0.68 0.32 -3.40", "imaginary_wavenumber_cm⁻¹": 74}, "end": {"metals_about_the_emptied_site": "In3Sc"}, "end_over_the_start_eV": {"r²SCAN": 0.73, "HSE06": 0.84, "DD-PBE0": 0.83, "HISS": 0.94, "HSE06, relaxed": 0.82}, "barrier_eV": {"r²SCAN": 0.9, "HSE06": 1.02, "DD-PBE0": 1.01, "HISS": 1.12, "HSE06, relaxed": 1.01}, "barrier's_range_across_methods": {"eV": 0.22, "percent_of_their_mean": 21}, "zero-point_change_eV": -0.04, "rates": {"100 °C": {"prefactor_THz": 43.0, "log10_of_the_rate_per_second": {"r²SCAN": 1.4, "HSE06": -0.1, "DD-PBE0": 0.0, "HISS": -1.5, "HSE06, relaxed": 0.0}, "range_in_decades": 2.9}, "250 °C": {"prefactor_THz": 39.0, "log10_of_the_rate_per_second": {"r²SCAN": 4.9, "HSE06": 3.8, "DD-PBE0": 3.9, "HISS": 2.8, "HSE06, relaxed": 3.9}, "range_in_decades": 2.1}, "400 °C": {"prefactor_THz": 37.0, "log10_of_the_rate_per_second": {"r²SCAN": 6.8, "HSE06": 6.0, "DD-PBE0": 6.0, "HISS": 5.2, "HSE06, relaxed": 6.0}, "range_in_decades": 1.6}}}]}, {"charge": "0", "start": {"vacant_O_site_in_the_perfect_film": {"its_metals_(and_how_many_O_each_has)": "In at 2.03 Å (5 O), In at 2.05 Å (5 O), In at 2.15 Å (6 O), Sc at 2.39 Å (6 O)", "Bader_charge_e": -1.32, "electron's_potential_energy_over_the_mean_at_O_eV": -0.41}, "trapped_electrons": {"of_the_highest_filled_level": "In with 4 O has 17% (and gains 0.59 e), In with 4 O has 14% (and gains 0.53 e)", "closest_of_those_metals": "In–In at 2.87 Å, against 3.53 in the perfect film"}}, "search": "12 relaxations at neighbouring places, 15 NEBs and 14 saddles", "ionising": "It can give electrons to the conduction band. In r²SCAN the lowest such way found has its top 0.52 eV over the start. That is only an upper bound, and has no rate, since the band lies well over its true edge at this k-point. That way is lower than any hop that was found at this charge, so in r²SCAN it would probably ionise first.", "hops": [{"hop": "the vacancy moves", "saddles_on_the_way": 2, "film's_change": {"furthest_move": "O by 2.88 Å", "move_over_0.5_Å": "16 O and 4 In", "bonds_broken": "15 In–O and 1 Sc–O", "bonds_made": "12 In–O and 2 Sc–O"}, "saddle": {"its_unstable_mode_moves_most": "O", "moving_O's_metals": "In at 2.05 Å (5 O), In at 2.11 Å (5 O), In at 2.25 Å (5 O)", "atoms_within_3.5_Å_of_the_moving_O_xyz": "O 0.00 0.00 0.00; In 1.77 0.27 -0.99; In -0.79 -1.40 1.37; In -1.01 1.91 -0.63; O -1.34 -2.46 -0.37; O 0.84 1.82 -2.05; O 1.01 -1.16 2.46; O -1.74 0.63 -2.28; O 2.54 1.32 0.74; O 1.29 -1.10 -2.62; In -2.31 -1.31 -1.90; Sc 0.46 -2.81 -1.68; O -2.03 -0.36 2.69; In 2.17 -2.47 1.09", "imaginary_wavenumber_cm⁻¹": 73}, "end": {"trapped_electrons": {"of_the_highest_filled_level": "In with 4 O has 25% (and gains 0.78 e), In with 5 O has 13% (and gains 0.37 e)", "closest_of_those_metals": "In–In at 2.96 Å, against 3.62 in the perfect film"}, "metals_about_the_emptied_site": "In4"}, "end_over_the_start_eV": {"r²SCAN": 0.77, "HSE06": 0.66, "DD-PBE0": 0.66, "HISS": 0.43, "HSE06, relaxed": 0.66}, "barrier_eV": {"r²SCAN": 1.99, "HSE06": 2.06, "DD-PBE0": 2.09, "HISS": 2.15}, "barrier's_range_across_methods": {"eV": 0.17, "percent_of_their_mean": 8}, "zero-point_change_eV": 0.0, "rates": {"100 °C": {"prefactor_THz": 22.0, "log10_of_the_rate_per_second": {"HSE06": -14.5, "DD-PBE0": -14.9, "HISS": -15.8}, "range_in_decades": 1.2}, "250 °C": {"prefactor_THz": 23.0, "log10_of_the_rate_per_second": {"HSE06": -6.5, "DD-PBE0": -6.7, "HISS": -7.4}, "range_in_decades": 0.9}, "400 °C": {"prefactor_THz": 24.0, "log10_of_the_rate_per_second": {"HSE06": -2.1, "DD-PBE0": -2.3, "HISS": -2.8}, "range_in_decades": 0.7}}, "notes": ["At the saddle, in r²SCAN, the highest filled level lies over the conduction edge or within 0.3 eV of it, so in a larger cell the band may take its electrons.", "At the saddle, relaxing in HSE06 led to another structure, with a move of 0.6 Å, so that has no value."]}], "notes": ["The search went on past any minimum in which its electrons stayed on the same two metals, or in the same lone pair of a Sn, Sb or Ge, and counted that as its own site."]}], "note_on_the_runs": "A run of rough relaxations has up to four, with the time of all and the steps of the longest.", "run_times": ["rough r²SCAN relaxations of a search, in our DFT code, 10 runs (149 atoms): 106 to 1,834 s each on 4 vCPUs (AMD EPYC, Intel Xeon).", "rough r²SCAN bands, with their saddles and descents, in our DFT code, 51 runs (149 atoms): 225 to 3,519 s each on 4 vCPUs (AMD EPYC, Intel Xeon).", "r²SCAN saddle search and single point, in our DFT code, 5 runs (149 atoms): 325 to 785 s each on 8 vCPUs (Intel Xeon).", "single points in HSE06, DD-PBE0, HISS, with the search for lower states, in our DFT code, 7 runs (149 atoms): 606 to 1,316 s each on 16 vCPUs (AMD EPYC, Intel Xeon).", "HSE06 saddle search and single point, in our DFT code, 4 runs (149 atoms): 721 to 2,411 s each on 16 vCPUs (AMD EPYC, Intel Xeon).", "r²SCAN relaxation and single point, in our DFT code, 4 runs (149 atoms): 192 to 698 s each on 8 vCPUs (AMD EPYC, Intel Xeon).", "HSE06 relaxation and single point, in our DFT code, 4 runs (149 atoms): 351 to 764 s each on 16 vCPUs (AMD EPYC, Intel Xeon).", "the whole cell's rough r²SCAN force constants, by finite differences, in our DFT code, 6 runs (149 atoms): 134 to 176 s each on one H100.", "single points in HSE06, DD-PBE0, HISS, with the search for lower states, in our DFT code (149 atoms): 1,413 s on 32 vCPUs (AMD EPYC)."]}